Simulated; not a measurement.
{"material": "I4₁md NbP(001) on I4/mmm Ba₃In₂O₆(001)", "family": "metals on semiconductors and insulators", "design": {"substrate": "Ba3In2O6", "film": "NbP", "fit": 1}, "method": "One abrupt interface between two stoichiometric slabs in vacuum, at 0 K, with the film strained to the substrate. The bulk runs that line the slabs up are on that build too, but HSE06's edges are from an earlier one, and keep the places that they have there against the middle of r²SCAN+rVV10's gap. Indices are on the axes of each space group's standard setting. Each crystal was relaxed beforehand in r²SCAN+rVV10 in VASP. The learned potential PET-MAD ranked its faces and endings, and with D3 chose the arrangement, and but for magnetic metals and some other magnets set the film's thinning and inner displacements and each slab's far face, which DFT holds as they are. On earlier builds of our DFT code (PAW, 480 eV, dipole correction), r²SCAN+rVV10 first relaxed up to 6 Å on each side of the interface, and the same atoms of each slab alone, for up to three pairs of endings. The reported pair is the one that then had the highest work of separation less the cost of its two cuts, which is the potential's less what the bare slabs gain in DFT. The (001) of NbP is cut with its metal outermost. Wherever its bare slab's outer plane isn't yet wholly of P, the method starts that slab again with its outer bilayer slid and turned over, so that each Nb lies over an atom of P in the next bilayer, and each P over one of Nb. The film is then joined to the substrate again. PET-MAD, with D3, tries 48 placings of the two relaxed slabs as rigid bodies, and r²SCAN+rVV10 relaxes the best. That cell ends 0.25 J/m² below the first, so it's reported, and its positions from the learned potential are that placing's. In the reported joined cell, NbP's outer plane is wholly of P. The other bare slab is the search's own, and may not be its lowest. Band edges are those of the unstrained bulk crystals in HSE06, plus any spin–orbit shift, lined up by the atoms' potentials in each slab's middle, and followed to the interface along any field there. The spin–orbit shifts of Ba₃In₂O₆ are from r²SCAN in VASP.", "check_against_measurements": {"summary": "The barriers were compared with published measurements on 249 pairs, whatever face was measured and with a pair's two barriers related by its measured gap, and were 0.45 eV off for electrons and 0.53 for holes (root mean square), with the largest misses on wide gaps. Their differences between two substrates under one metal beat predicting none, though for electrons only narrowly without the gaps of over 5 eV, but those between two metals on one substrate didn't: they were 0.44 eV off against 0.38, though 70% of those measured at 0.2 eV or more had the right sign. The works were compared with those of 62 pairs, mostly from liquid drops on ceramics or glass and then raised by 28% (the median by which the solid metals' calculated surface energies exceed their liquids' measured surface tensions), and were 0.76 J/m² too high on average, most of all on nitrides, SiC and diamond, and their differences were worse than predicting none (1.04 against 0.54 J/m²). The dipole is unchecked. Where two metals' barriers were calculated to differ by 0.65 eV or more, the measured difference was typically a third of that, so a ranking of metals is the calculation's, and may not hold in real contacts. The 25 electron barriers that were calculated at 0.6 eV or less, with 1.5 eV or more for holes, were 0.5 eV too low on average. About a fifth of the library was added after this comparison: most of its magnets, ordered alloys and semimetals, every crystal of over 24 atoms, and those with Pr, Nd or a noble gas. Eleven electron barriers with those metals, seven of them Cr's, were then 0.77 eV off, or 0.43 without Cr on BN, which was 2.2 eV too low. Three more were stopped unfinished.", "properties": {"electron barrier": {"bar": "missed, with an error in a change of substrate of 0.63 eV, against a bar of 0.40 and 1.31 for predicting no change", "least_change_taken_as_resolved": "0.65 eV"}, "hole barrier": {"bar": "missed, with an error in a change of substrate of 0.80 eV, against a bar of 0.40 and 1.71 for predicting no change", "least_change_taken_as_resolved": "0.8 eV"}}, "failed": {"a barrier's change between two metals on one substrate": "an error of 0.44 eV, against a bar of 0.40 and 0.38 for predicting no change", "work of separation": "an error in a change of 1.04 J/m², against a bar of 0.45 and 0.54 for predicting no change"}}, "known_limit": "Against measurements of liquid metals on crystals with a gap, this method's works of separation did worse than predicting no change. They are those of ideal, clean faces, and can be many times the measured ones, above all on diamond, SiC and nitrides. Our DFT code often warns that a k-mesh, which is shifted off Γ, lacks the crystal's symmetry. For 107 bulk crystals with that warning, the HSE06 gaps were within 0.1 eV of VASP's. Its effect on the slabs is untested.", "warnings": ["Nothing tests how far the two crystals would react in time, or whether this interface could be grown. Other faces, endings or oxygen contents can give very different values."], "caution": "Some of these results are doubtful; see the notes after them.", "substrate": {"formula": "Ba3In2O6", "space_group": "I4/mmm", "lattice_lengths_A": [4.193, 4.193, 21.545], "face": "(001)", "cells_in_the_ending": 1, "outer_planes_before_relaxing": "O, Ba at 0.3 Å, In at 2.1 Å, O₂ at 2.5 Å", "on_the_relaxed_bare_face": "each element's outermost atom lies at a depth of 0.0 Å for O, 0.3 Å for Ba and 2.1 Å for In", "hse06_gap_eV": 2.12, "r2scan_rvv10_gap_without_spin_orbit_coupling_eV": 1.34, "spin_orbit_coupling_included": true, "bare_ionisation_energy_eV": 5.03, "bare_electron_affinity_eV": 2.91}, "film": {"formula": "NbP", "space_group": "I4_1md", "lattice_lengths_A": [3.334, 3.334, 11.399], "face": "(001)", "cells_in_the_ending": 1, "outer_planes_before_relaxing": "Nb, P at 0.9 Å, Nb at 2.8 Å", "on_the_relaxed_bare_face": "each element's outermost atom lies at a depth of 0.0 Å for P and 0.9 Å for Nb", "note": "The lattice lengths are the unstrained crystal's, and the bare levels the strained film's.", "bare_work_function_eV": 4.58}, "fit": "8 cells of NbP(001) on 5 of Ba₃In₂O₆(001), with [110] along [2-10], in 87.9 Å² and 245 atoms; the film is strained by −0.6% and −0.6% in the plane and +0.6% along its normal", "values": {"electron_barrier_eV": 0.78, "hole_barrier_eV": 1.33, "work_of_separation_J_per_m2": 0.49, "shortest_distance_across_A": 2.92, "interface_dipole_eV": 0.88}, "standard_errors": {}, "definitions": {"electron_barrier_eV": "The substrate's conduction edge less the Fermi level.", "hole_barrier_eV": "The Fermi level less the substrate's valence edge.", "work_of_separation_J_per_m2": "The energy to part the interface into two relaxed slabs, with the film still strained.", "shortest_distance_across_A": "The shortest distance between an atom of the substrate and one of the film.", "interface_dipole_eV": "How far joining raises the film's levels against the substrate's, from where a common vacuum level puts them."}, "search": ["the learned potential PET-MAD, with D3's dispersion, relaxed 32 placings, and has a work of separation of 1.75 J/m² for the first joined cell, against its own bare slabs", "Ba₃In₂O₆ ends, before relaxing and in one cell of its face, in O, Ba at 0.3 Å, In at 2.1 Å, O₂ at 2.5 Å", "NbP ends, before relaxing and in one cell of its face, in Nb, P at 0.9 Å, Nb at 2.8 Å"], "other_endings": [], "bonding": "shortest distance across 2.92 Å (P–O, the film's atom first); contacts within 1.17 times their covalent radii and 0.7 Å of both atoms' shortest: P–Ba 4.6 per nm² at 3.32–3.35 Å, Nb–Ba 1.1 per nm² at 3.95 Å", "structure": {"cell_A": [[4.193, 8.385, 0.0], [-8.385, 4.193, 0.0], [0.0, 0.0, 60.48]], "symbols": "O Ba In O O Ba O O In Ba O O Ba In O O Ba O O In Ba O O Ba In O O Ba O O In Ba O O Ba In O O Ba O O In Ba O O Ba In O O Ba O O In Ba O O Ba In O O Ba O O In Ba O O Ba In O O Ba O O In Ba O O Ba In O O Ba O O In Ba O O Ba In O O Ba O O In Ba O O Ba In O O Ba O O In Ba O O Ba In O O Ba O O In Ba O O Ba In O O Ba O O In Ba O O Ba In O O Ba O O In Ba O O Ba In O O Ba O O In Ba O O Ba In O O Ba O O In Ba O P Nb P Nb P Nb P Nb P Nb P Nb P Nb P Nb P Nb P Nb P Nb P Nb P Nb P Nb P Nb P Nb P Nb P Nb P Nb P Nb P Nb P Nb P Nb P Nb P Nb P Nb P Nb P Nb P Nb P Nb P Nb P Nb P Nb P Nb P Nb P Nb P Nb P Nb P Nb P Nb", "substrate_atoms": 165, "positions_from_the_learned_potential_A": [[-2.1, 6.29, 7.73], [-4.19, 4.19, 8.05], [-2.1, 6.29, 9.79], [-2.1, 4.19, 10.19], [-4.19, 6.29, 10.19], [-4.19, 4.19, 12.0], [-2.1, 4.19, 13.81], [-4.19, 6.29, 13.81], [-2.1, 6.29, 14.21], [-4.19, 4.19, 15.95], [-2.1, 6.29, 16.29], [-4.19, 4.19, 18.5], [-2.1, 6.29, 18.83], [0.0, 8.39, 20.58], [-4.19, 6.29, 20.97], [-2.1, 4.19, 20.97], [-2.1, 6.29, 22.78], [-4.19, 6.29, 24.58], [-2.1, 4.19, 24.58], [-4.19, 4.19, 24.98], [-2.1, 6.29, 26.72], [0.0, 8.39, 27.06], [-2.1, 6.29, 29.27], [-4.19, 4.19, 29.61], [-2.1, 6.29, 31.35], [-2.1, 4.19, 31.75], [-4.19, 6.29, 31.75], [-4.19, 4.19, 33.55], [-2.1, 4.19, 35.36], [-4.19, 6.29, 35.37], [-2.1, 6.28, 35.76], [-0.0, 8.31, 37.49], [-2.1, 6.4, 37.81], [-2.1, 10.49, 7.73], [-4.19, 8.38, 8.05], [-2.1, 10.48, 9.79], [-2.1, 8.39, 10.19], [-4.19, 10.48, 10.19], [-4.19, 8.38, 12.0], [-2.1, 8.39, 13.81], [-4.19, 10.48, 13.81], [-2.1, 10.48, 14.21], [-4.19, 8.39, 15.95], [-2.1, 10.48, 16.29], [-4.19, 8.39, 18.5], [-2.1, 10.48, 18.83], [-4.19, 4.19, 20.58], [-4.19, 10.48, 20.97], [-2.1, 8.39, 20.97], [-2.1, 10.48, 22.78], [-4.19, 10.48, 24.58], [-2.1, 8.39, 24.58], [-4.19, 8.39, 24.98], [-2.1, 10.48, 26.72], [-4.19, 4.19, 27.06], [-2.1, 10.48, 29.27], [-4.19, 8.39, 29.61], [-2.1, 10.48, 31.35], [-2.1, 8.39, 31.75], [-4.19, 10.48, 31.75], [-4.19, 8.38, 33.55], [-2.1, 8.38, 35.36], [-4.19, 10.48, 35.37], [-2.1, 10.47, 35.76], [-4.19, 4.12, 37.49], [-2.1, 10.6, 37.81], [-6.29, 6.29, 7.73], [-4.19, 12.58, 8.05], [-6.29, 6.29, 9.79], [-6.29, 4.19, 10.19], [-0.0, 2.1, 10.19], [4.19, 8.38, 12.0], [-6.29, 4.19, 13.81], [-0.0, 2.1, 13.81], [-6.29, 6.29, 14.21], [0.0, 0.0, 15.95], [-6.29, 6.29, 16.29], [-4.19, 12.58, 18.5], [-6.29, 6.29, 18.83], [-4.19, 8.39, 20.58], [-0.0, 2.1, 20.97], [-6.29, 4.19, 20.97], [-6.29, 6.29, 22.78], [-0.0, 2.1, 24.58], [-6.29, 4.19, 24.58], [-4.19, 12.58, 24.98], [-6.29, 6.29, 26.72], [-4.19, 8.39, 27.06], [-6.29, 6.29, 29.27], [0.0, 0.0, 29.61], [-6.29, 6.29, 31.35], [-6.29, 4.19, 31.75], [-0.0, 2.1, 31.75], [4.19, 8.39, 33.55], [-6.29, 4.19, 35.36], [-0.0, 2.1, 35.37], [-6.29, 6.28, 35.76], [-4.2, 8.31, 37.49], [-6.29, 6.42, 37.81], [2.09, 6.29, 7.73], [0.0, 4.19, 8.05], [2.1, 6.29, 9.79], [2.1, 4.19, 10.19], [-0.0, 6.29, 10.19], [-0.0, 4.19, 12.0], [-6.29, 8.39, 13.81], [-0.0, 6.29, 13.81], [2.1, 6.29, 14.21], [0.0, 4.19, 15.95], [2.1, 6.29, 16.29], [0.0, 4.19, 18.5], [2.1, 6.29, 18.83], [4.19, 8.39, 20.58], [-0.0, 6.29, 20.97], [-6.29, 8.39, 20.97], [2.1, 6.29, 22.78], [-0.0, 6.29, 24.58], [-6.29, 8.39, 24.58], [0.0, 4.19, 24.98], [2.1, 6.29, 26.72], [4.19, 8.39, 27.06], [2.1, 6.29, 29.27], [0.0, 4.19, 29.61], [2.1, 6.29, 31.35], [-6.29, 8.39, 31.75], [-0.0, 6.29, 31.75], [-0.0, 4.19, 33.55], [2.09, 4.19, 35.35], [-0.0, 6.29, 35.37], [2.1, 6.28, 35.76], [-4.19, 12.5, 37.49], [2.1, 6.41, 37.81], [-2.1, 2.1, 7.73], [0.0, 8.38, 8.05], [-2.1, 2.1, 9.79], [2.1, 8.39, 10.19], [-0.0, 10.48, 10.19], [-0.0, 8.38, 12.0], [2.1, 8.39, 13.81], [0.0, 10.48, 13.81], [-2.1, 2.1, 14.21], [-0.0, 8.39, 15.95], [-2.1, 2.1, 16.29], [-0.0, 8.39, 18.5], [-2.1, 2.1, 18.83], [0.0, 4.19, 20.58], [0.0, 10.48, 20.97], [2.1, 8.39, 20.97], [-2.1, 2.1, 22.78], [0.0, 10.48, 24.58], [2.1, 8.39, 24.58], [-0.0, 8.39, 24.98], [-2.1, 2.1, 26.72], [0.0, 4.19, 27.06], [-2.1, 2.1, 29.27], [-0.0, 8.39, 29.61], [-2.1, 2.1, 31.35], [2.1, 8.39, 31.75], [0.0, 10.48, 31.75], [-0.0, 8.38, 33.55], [2.09, 8.38, 35.36], [-0.0, 10.48, 35.37], [-2.1, 2.09, 35.76], [-0.0, 4.12, 37.49], [-2.1, 2.22, 37.81], [-4.63, 6.74, 52.75], [-2.53, 5.69, 51.85], [-5.16, 8.31, 49.91], [-3.06, 7.26, 48.94], [1.65, 3.59, 47.04], [-4.64, 6.74, 46.09], [-6.21, 6.21, 44.2], [-4.11, 5.17, 43.3], [-2.02, 9.36, 40.58], [-6.21, 6.21, 41.47], [-2.54, 10.93, 52.75], [-0.44, 9.88, 51.85], [-7.25, 4.12, 49.91], [-5.16, 3.07, 48.94], [3.75, 7.79, 47.04], [-2.54, 10.93, 46.09], [-4.11, 10.41, 44.2], [-2.02, 9.36, 43.3], [-7.26, 4.12, 40.58], [-2.02, 4.12, 41.47], [-3.58, 3.59, 52.75], [-1.48, 2.54, 51.85], [-4.11, 5.16, 49.91], [-2.01, 4.12, 48.94], [-5.69, 4.64, 47.04], [-3.59, 3.59, 46.09], [-5.16, 3.07, 44.2], [-3.07, 2.02, 43.3], [2.18, 7.26, 40.58], [-3.07, 7.26, 41.47], [-0.44, 4.64, 52.75], [1.66, 3.59, 51.85], [-0.96, 6.21, 49.91], [1.13, 5.17, 48.94], [-2.54, 5.69, 47.04], [-0.45, 4.64, 46.09], [-2.02, 4.12, 44.2], [0.08, 3.07, 43.3], [-3.07, 2.02, 40.58], [-4.11, 10.41, 41.47], [-1.49, 7.78, 52.75], [0.61, 6.74, 51.85], [-2.01, 9.36, 49.91], [0.08, 8.31, 48.94], [-3.59, 8.83, 47.04], [-1.49, 7.79, 46.09], [-3.07, 7.26, 44.2], [-0.97, 6.21, 43.3], [-5.16, 8.31, 40.58], [-5.16, 3.07, 41.47], [1.66, 8.83, 52.75], [3.76, 7.78, 51.85], [-3.06, 2.02, 49.91], [-0.96, 0.97, 48.94], [-0.44, 9.88, 47.04], [1.65, 8.83, 46.09], [0.08, 8.31, 44.2], [2.17, 7.26, 43.3], [-0.97, 6.21, 40.58], [0.08, 8.31, 41.47], [0.61, 1.5, 52.75], [-5.68, 4.64, 51.85], [0.08, 3.07, 49.91], [-6.21, 6.21, 48.94], [-1.49, 2.55, 47.04], [0.6, 1.5, 46.09], [-0.97, 0.97, 44.2], [-7.26, 4.12, 43.3], [0.08, 3.07, 40.58], [1.13, 5.16, 41.47], [2.71, 5.69, 52.75], [-3.58, 8.83, 51.85], [2.18, 7.26, 49.91], [-4.11, 10.41, 48.94], [0.6, 6.74, 47.04], [2.7, 5.69, 46.09], [1.13, 5.16, 44.2], [-5.16, 8.31, 43.3], [-4.11, 5.16, 40.58], [-0.97, 0.97, 41.47]], "relaxed_positions_A": [[-2.1, 6.29, 7.73], [-4.19, 4.19, 8.05], [-2.1, 6.29, 9.79], [-2.1, 4.19, 10.19], [-4.19, 6.29, 10.19], [-4.19, 4.19, 12.0], [-2.1, 4.19, 13.81], [-4.19, 6.29, 13.81], [-2.1, 6.29, 14.21], [-4.19, 4.19, 15.95], [-2.1, 6.29, 16.29], [-4.19, 4.19, 18.5], [-2.1, 6.29, 18.83], [0.0, 8.39, 20.58], [-4.19, 6.29, 20.97], [-2.1, 4.19, 20.97], [-2.1, 6.29, 22.78], [-4.19, 6.29, 24.58], [-2.1, 4.19, 24.58], [-4.19, 4.19, 24.98], [-2.1, 6.29, 26.72], [0.0, 8.39, 27.06], [-2.1, 6.29, 29.27], [-4.19, 4.19, 29.61], [-2.1, 6.29, 31.35], [-2.1, 4.19, 31.75], [-4.19, 6.29, 31.75], [-4.19, 4.19, 33.54], [-2.1, 4.2, 35.38], [-4.19, 6.29, 35.35], [-2.1, 6.3, 35.74], [-0.01, 8.38, 37.53], [-2.11, 6.4, 37.79], [-2.1, 10.49, 7.73], [-4.19, 8.38, 8.05], [-2.1, 10.48, 9.79], [-2.1, 8.39, 10.19], [-4.19, 10.48, 10.19], [-4.19, 8.38, 12.0], [-2.1, 8.39, 13.81], [-4.19, 10.48, 13.81], [-2.1, 10.48, 14.21], [-4.19, 8.39, 15.95], [-2.1, 10.48, 16.29], [-4.19, 8.39, 18.5], [-2.1, 10.48, 18.83], [-4.19, 4.19, 20.58], [-4.19, 10.48, 20.97], [-2.1, 8.39, 20.97], [-2.1, 10.48, 22.78], [-4.19, 10.48, 24.58], [-2.1, 8.39, 24.58], [-4.19, 8.39, 24.98], [-2.1, 10.48, 26.72], [-4.19, 4.19, 27.06], [-2.1, 10.48, 29.27], [-4.19, 8.39, 29.61], [-2.1, 10.48, 31.35], [-2.1, 8.39, 31.75], [-4.19, 10.48, 31.75], [-4.2, 8.39, 33.55], [-2.1, 8.39, 35.32], [-4.2, 10.48, 35.39], [-2.09, 10.48, 35.74], [-4.22, 4.17, 37.47], [-2.03, 10.51, 37.79], [-6.29, 6.29, 7.73], [-4.19, 12.58, 8.05], [-6.29, 6.29, 9.79], [-6.29, 4.19, 10.19], [-0.0, 2.1, 10.19], [4.19, 8.38, 12.0], [-6.29, 4.19, 13.81], [0.0, 2.1, 13.81], [-6.29, 6.29, 14.21], [0.0, 0.0, 15.95], [-6.29, 6.29, 16.29], [-4.19, 12.58, 18.5], [-6.29, 6.29, 18.83], [-4.19, 8.39, 20.58], [0.0, 2.1, 20.97], [-6.29, 4.19, 20.97], [-6.29, 6.29, 22.78], [0.0, 2.1, 24.58], [-6.29, 4.19, 24.58], [-4.19, 12.58, 24.98], [-6.29, 6.29, 26.72], [-4.19, 8.39, 27.06], [-6.29, 6.29, 29.27], [0.0, 0.0, 29.61], [-6.29, 6.29, 31.35], [-6.29, 4.19, 31.75], [0.0, 2.1, 31.75], [4.19, 8.38, 33.55], [-6.29, 4.19, 35.34], [-0.0, 2.1, 35.35], [-6.29, 6.29, 35.75], [-4.17, 8.36, 37.47], [-6.29, 6.28, 37.81], [2.09, 6.29, 7.73], [0.0, 4.19, 8.05], [2.1, 6.29, 9.79], [2.1, 4.19, 10.19], [-0.0, 6.29, 10.19], [-0.0, 4.19, 12.0], [-6.29, 8.39, 13.81], [0.0, 6.29, 13.81], [2.1, 6.29, 14.21], [0.0, 4.19, 15.95], [2.1, 6.29, 16.29], [0.0, 4.19, 18.5], [2.1, 6.29, 18.83], [4.19, 8.39, 20.58], [0.0, 6.29, 20.97], [-6.29, 8.39, 20.97], [2.1, 6.29, 22.78], [0.0, 6.29, 24.58], [-6.29, 8.39, 24.58], [0.0, 4.19, 24.98], [2.1, 6.29, 26.72], [4.19, 8.39, 27.06], [2.1, 6.29, 29.27], [0.0, 4.19, 29.61], [2.1, 6.29, 31.35], [-6.29, 8.39, 31.75], [0.0, 6.29, 31.75], [-0.0, 4.19, 33.55], [2.09, 4.19, 35.36], [-0.01, 6.29, 35.33], [2.09, 6.29, 35.75], [-4.2, 12.6, 37.48], [2.01, 6.29, 37.81], [-2.1, 2.1, 7.73], [0.0, 8.38, 8.05], [-2.1, 2.1, 9.79], [2.1, 8.39, 10.19], [-0.0, 10.48, 10.19], [-0.0, 8.38, 12.0], [2.1, 8.39, 13.81], [0.0, 10.48, 13.81], [-2.1, 2.1, 14.21], [0.0, 8.39, 15.95], [-2.1, 2.1, 16.29], [0.0, 8.39, 18.5], [-2.1, 2.1, 18.83], [0.0, 4.19, 20.58], [0.0, 10.48, 20.97], [2.1, 8.39, 20.97], [-2.1, 2.1, 22.78], [0.0, 10.48, 24.58], [2.1, 8.39, 24.58], [0.0, 8.39, 24.98], [-2.1, 2.1, 26.72], [0.0, 4.19, 27.06], [-2.1, 2.1, 29.27], [0.0, 8.39, 29.61], [-2.1, 2.1, 31.35], [2.1, 8.39, 31.75], [0.0, 10.48, 31.75], [0.0, 8.39, 33.55], [2.1, 8.38, 35.35], [0.01, 10.49, 35.34], [-2.1, 2.09, 35.75], [0.01, 4.2, 37.48], [-2.07, 2.08, 37.8], [-4.63, 6.74, 52.77], [-2.53, 5.69, 51.87], [-5.15, 8.31, 49.93], [-3.06, 7.26, 48.95], [1.65, 3.59, 47.06], [-4.64, 6.74, 46.1], [-6.21, 6.21, 44.21], [-4.11, 5.17, 43.32], [-2.01, 9.37, 40.57], [-6.21, 6.21, 41.47], [-2.53, 10.93, 52.77], [-0.43, 9.88, 51.87], [-7.25, 4.12, 49.93], [-5.15, 3.07, 48.95], [3.75, 7.79, 47.06], [-2.54, 10.93, 46.1], [-4.11, 10.4, 44.21], [-2.02, 9.36, 43.31], [-7.25, 4.1, 40.63], [-2.01, 4.12, 41.48], [-3.58, 3.59, 52.77], [-1.48, 2.54, 51.87], [-4.11, 5.16, 49.93], [-2.01, 4.12, 48.95], [-5.68, 4.64, 47.06], [-3.59, 3.59, 46.1], [-5.16, 3.07, 44.21], [-3.06, 2.02, 43.31], [2.17, 7.25, 40.57], [-3.05, 7.27, 41.49], [-0.44, 4.64, 52.77], [1.66, 3.59, 51.87], [-0.96, 6.21, 49.93], [1.13, 5.17, 48.95], [-2.54, 5.69, 47.06], [-0.44, 4.64, 46.1], [-2.02, 4.12, 44.21], [0.08, 3.07, 43.32], [-3.06, 2.02, 40.56], [-4.11, 10.41, 41.49], [-1.48, 7.78, 52.77], [0.61, 6.74, 51.87], [-2.01, 9.36, 49.93], [0.09, 8.31, 48.95], [-3.59, 8.83, 47.06], [-1.49, 7.79, 46.1], [-3.06, 7.26, 44.21], [-0.97, 6.21, 43.31], [-5.17, 8.32, 40.64], [-5.15, 3.06, 41.49], [1.66, 8.83, 52.77], [3.76, 7.78, 51.87], [-3.06, 2.02, 49.93], [-0.96, 0.97, 48.95], [-0.44, 9.88, 47.06], [1.65, 8.83, 46.1], [0.08, 8.31, 44.2], [2.18, 7.26, 43.31], [-0.97, 6.22, 40.57], [0.08, 8.31, 41.48], [0.61, 1.5, 52.77], [-5.67, 4.64, 51.87], [0.09, 3.07, 49.93], [-6.2, 6.21, 48.95], [-1.49, 2.55, 47.06], [0.6, 1.5, 46.1], [-0.97, 0.97, 44.21], [-7.25, 4.12, 43.32], [0.07, 3.06, 40.63], [1.12, 5.17, 41.49], [2.71, 5.69, 52.77], [-3.58, 8.83, 51.87], [2.18, 7.26, 49.93], [-4.11, 10.41, 48.95], [0.61, 6.74, 47.06], [2.7, 5.69, 46.1], [1.13, 5.16, 44.21], [-5.16, 8.31, 43.32], [-4.1, 5.18, 40.63], [-0.98, 0.96, 41.49]], "largest_force_eV_per_A": 0.069}, "notes_on_the_results": {"warnings": ["The joined cell has rearranged, moving an atom of Nb in NbP by 2.0 Å, and another search could end elsewhere.", "Alone, the slab of NbP has rearranged, moving an atom of Nb by 2.0 Å, much as in the joined cell. Its bare levels are that slab's, and the work is measured against it.", "The new slab is one more start, and not a search of the face's reconstructions, and the second joined cell is one more placing. A lower joined cell would have a higher work, and could have another line-up and dipole. The comparison with measurements had each search's own bare slabs and joined cell, so it doesn't test a work that is found this way."]}, "run_times": ["structure search with the learned potential PET-MAD and D3 (245 atoms): 437 s on 16 vCPUs (AMD EPYC).", "r²SCAN+rVV10 potentials and edges of a bulk crystal in our DFT code (11 atoms): 12 s on 16 vCPUs (AMD EPYC).", "HSE06 band edges of a bulk crystal in our DFT code (11 atoms): 8 s on 16 vCPUs (AMD EPYC).", "r²SCAN+rVV10 relaxation of a slab in our DFT code, 3 runs (80 to 245 atoms): 151 to 1,446 s each on 16 vCPUs (AMD EPYC, Intel Xeon).", "r²SCAN+rVV10 single point of a slab in our DFT code (245 atoms): 1,116 s on 60 vCPUs (Intel Xeon).", "r²SCAN+rVV10 single point of a slab in our DFT code, 2 runs (80 to 165 atoms): 199 to 303 s each on 16 vCPUs (AMD EPYC, Intel Xeon).", "r²SCAN+rVV10 single point of a slab in our DFT code, 2 runs (245 atoms): 395 to 398 s each on 60 vCPUs (AMD EPYC).", "r²SCAN+rVV10 single point of a slab in our DFT code (165 atoms): 141 s on 32 vCPUs (AMD EPYC).", "r²SCAN+rVV10 single point of a slab in our DFT code, 2 runs (80 atoms): 81 to 102 s each on 16 vCPUs (AMD EPYC, Intel Xeon).", "potentials and band edges of a bulk crystal in our DFT code, in r²SCAN+rVV10 (11 atoms): 6 s on 16 vCPUs (AMD EPYC).", "r²SCAN+rVV10 relaxation of a slab in our DFT code (80 atoms): 88 s on 16 vCPUs (AMD EPYC).", "search of a film's placings with the learned potential PET-MAD and D3 (245 atoms): 61 s on 16 vCPUs (Intel Xeon).", "r²SCAN+rVV10 relaxation of a slab in our DFT code (245 atoms): 286 s on 32 vCPUs (AMD EPYC).", "HSE06 band edges of Ba₃In₂O₆, at listed points and over the zone, in our DFT code (11 atoms): 17 s on 16 vCPUs (Intel Xeon)."]}